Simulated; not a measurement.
{"property": "nucleation of a metal on a surface: a small cluster, flat against heaped", "metal": "Co", "atoms": 4, "substrate": "monolayer MoSe₂", "series": ["Co clusters on monolayer MoSe₂, by the number of atoms", "Clusters of 4 atoms on monolayer MoSe₂, by the metal", "Clusters of 4 Co atoms, by the substrate"], "slab": "It's one free-standing layer. Its cell has 48 atoms.", "method": "Plane-wave PAW DFT, with a dipole correction, a 2×2 k-mesh and 0.03 eV of Gaussian smearing, from which the energies are extrapolated to none. r²SCAN+rVV10 (cutoff 510 eV) chose the structures. PBEsol (420 eV) and rev-vdW-DF2 (420 eV) relaxed those again wherever they give a value, with no wider search. Each of these has its own lattice constant. HSE06+D3(BJ) (420 eV) gives single points on r²SCAN+rVV10's structures. In the DFT code each final energy had a search for lower electronic states with collinear spins, which doesn't try every magnetic order. There is no spin–orbit, zero-point or thermal term, and no vibrations were calculated. The free atom is in each method's lowest state, which needn't be the real atom's.", "search": "The learned potentials PET-MAD-S v1.6.0 and PET-OMat-S v1.0.0 (with D3) and a third one relaxed 450 random, grown and altered starts, and any that split or came within 4.3 Å of its periodic image was dropped. r²SCAN+rVV10 at 450 eV on a 1×1 k-mesh shifted off Γ began to relax 22 of their low structures, and went on with 9, of which 4 had the full settings. A potential also chose some of the relaxations' steps, but every structure here ends on DFT's own forces (at most 0.06 eV/Å, or 0.08 in the other relaxed methods).", "definitions": "A cluster is heaped if an atom sits on top of others, or stands over 1.2 Å above one and clearly further from the slab, so an upright one counts. Any other is called flat, and can be tilted, puckered or even three-dimensional. Either may be a saddle. One under which a bond of the slab has parted counts apart, as reacted. Reactions, alloying and defects weren't searched for. But for their difference, the energies are of the lower of flat and heaped, and a positive binding is a gain.", "known_errors": "This method missed our own marks against measurements. In r²SCAN+rVV10, dimers' binding on metals had a median error of 47% (0.09 eV; always guessing the measured median gives 34%), too strong in 6 of 14, with the right sign in 10 of 11 changes over 0.1 eV. Lone atoms' binding, nearly all on metals, had a median error of 26% (0.53 eV; always guessing the measured median gives 15%), too strong in 21 of 26, with the right sign in 48 of 62 changes over 0.1 eV. Whether the flat cluster of six is the lower gave the observed wetting in 50 of 59 pairs, and wrongly said 'wets' in 9 and 'does not wet' in 0, while guessing that metals alone are wetted gets 50. No nitride, silica or passivated face was among these. A search of twice the effort from another seed, on 25 random pairs of this sort, ended over 0.1 eV lower for 8 of 129 structures and as much higher for 1 (by at most 1.2 eV, or 11% of that one's binding against free atoms). It found 6 forms that the first hadn't, and missed 3. With a denser mesh (and a metal one layer thicker) or a wider sheet, the binding per atom of 12 clusters of four against free atoms moved by at most 0.09 eV (2%). Heaped less flat moved by at most 0.11 eV (10% of its mean size), but for one case whose new search missed the lowest heap, by 2.0 eV.", "doubts": ["Some of these results are doubtful; see the notes after them."], "energies_eV": {"heaped less flat, for the whole cluster (positive if flat is lower)": {"r²SCAN+rVV10": -0.7, "PBEsol": -1.5, "rev-vdW-DF2": -1.03, "HSE06+D3(BJ)": 0.23}, "binding per atom, against lone adatoms": {"r²SCAN+rVV10": 0.64, "PBEsol": 0.63, "rev-vdW-DF2": 0.66, "HSE06+D3(BJ)": 0.65}, "binding of the last atom, against a lone adatom": {"r²SCAN+rVV10": 1.26, "PBEsol": 1.28, "rev-vdW-DF2": 1.29}, "energy per atom over the bulk metal": {"r²SCAN+rVV10": 2.26, "PBEsol": 2.26, "rev-vdW-DF2": 2.18}, "binding per atom, against free atoms": {"r²SCAN+rVV10": 2.64, "PBEsol": 3.56, "rev-vdW-DF2": 2.99, "HSE06+D3(BJ)": 1.86}, "binding against two clusters, of 2 and 2 atoms": {"r²SCAN+rVV10": 1.26, "PBEsol": 1.17, "rev-vdW-DF2": 1.25, "HSE06+D3(BJ)": 1.58}}, "agreement_on_the_sign": {"heaped less flat, for the whole cluster (positive if flat is lower)": "the methods disagree", "binding per atom, against lone adatoms": "all 4 methods agree"}, "reacted_over_the_lowest_intact_in_r²SCAN+rVV10_eV": -2.73, "structures_in_r²SCAN+rVV10": {"surface_cell_ang": [[13.22, 0.0], [6.61, 11.44]], "flat": {"shape": "planar", "raised_atoms": 0, "distances_between_neighbours_ang": [2.26, 2.3, 2.33, 2.42, 2.42], "each_atom's_nearest_in_the_slab_ang": ["Se 2.34", "Se 2.41", "Se 2.31", "Se 2.38"], "heights_over_the_clean_slab's_highest_atom_but_H_ang": [2.3, 2.21, 2.18, 2.19], "largest_move_of_a_slab_atom_but_H_ang": 0.03, "bader_charge_e": 0.64, "atoms'_Hirshfeld_moments_muB": [2.0, 2.1, 1.9, 2.1], "moment_of_the_cell_muB": 8.0, "highest_filled_and_lowest_empty_level_on_the_mesh_from_the_vacuum_eV": [-4.24, -3.78], "binding_within_the_cluster_lifted_off_and_frozen_eV": 7.15, "binding_of_that_frozen_cluster_to_the_slab_eV": 2.69, "distance_to_its_periodic_image_ang": 9.4, "atoms_from_its_middle_ang": ["Co 1.11 0.16 0.08", "Co 0.42 -2.03 -0.01", "Co -1.13 -0.17 -0.04", "Co -0.40 2.04 -0.03"], "nearest_slab_atoms_ang": ["Se -1.85 0.07 -2.22", "Se 1.50 0.08 -2.22", "Se -0.18 2.95 -2.22", "Se -0.17 -2.79 -2.22"]}, "heaped": {"shape": "three-dimensional", "raised_atoms": 1, "distances_between_neighbours_ang": [2.28, 2.36, 2.36, 2.37, 2.37, 3.02], "each_atom's_nearest_in_the_slab_ang": ["Se 2.24, Se 2.27, Se 2.36", "Se 3.17", "Se 2.38, Se 2.38", "Se 2.24, Se 2.28, Se 2.36"], "heights_over_the_clean_slab's_highest_atom_but_H_ang": [1.19, 3.0, 1.68, 1.19], "largest_move_of_a_slab_atom_but_H_ang": 0.17, "bader_charge_e": 0.85, "atoms'_Hirshfeld_moments_muB": [1.3, 2.2, 1.8, 1.3], "moment_of_the_cell_muB": 6.0, "highest_filled_and_lowest_empty_level_on_the_mesh_from_the_vacuum_eV": [-4.26, -3.76], "binding_within_the_cluster_lifted_off_and_frozen_eV": 6.82, "binding_of_that_frozen_cluster_to_the_slab_eV": 3.72, "distance_to_its_periodic_image_ang": 10.2, "atoms_from_its_middle_ang": ["Co -0.40 -1.52 -0.58", "Co 0.45 -0.26 1.24", "Co -1.17 0.67 -0.09", "Co 1.12 1.10 -0.57"], "nearest_slab_atoms_ang": ["Se 1.37 -0.79 -1.75", "Se -2.18 -0.71 -1.74", "Se -0.47 2.24 -1.74", "Se -0.42 -3.59 -1.70", "Se 2.90 2.16 -1.70", "Mo -0.44 -1.67 -3.42", "Mo 1.23 1.22 -3.42"]}, "reacted": {"shape": "three-dimensional", "distances_between_neighbours_ang": [2.35, 2.35, 2.41, 2.41, 2.47, 3.12], "each_atom's_nearest_in_the_slab_ang": ["Se 2.40, Se 2.43, Se 2.43, Mo 2.55", "Se 2.33, Se 2.36, Se 2.54", "Mo 2.30, Mo 2.30, Se 2.57, Se 2.57", "Se 2.33, Se 2.37, Se 2.54"], "heights_over_the_clean_slab's_highest_atom_but_H_ang": [0.75, 1.23, -0.49, 1.23], "slab_bonds_parted": {"Mo–Se": 3}, "largest_move_of_a_slab_atom_but_H_ang": 2.85, "bader_charge_e": 1.25, "atoms'_Hirshfeld_moments_muB": [1.7, 2.0, 1.6, 2.0], "moment_of_the_cell_muB": 8.0, "highest_filled_and_lowest_empty_level_on_the_mesh_from_the_vacuum_eV": [-4.92, -4.3], "distance_to_its_periodic_image_ang": 10.1, "atoms_from_its_middle_ang": ["Co 1.23 -0.71 0.07", "Co -1.08 -1.18 0.55", "Co -0.62 0.36 -1.17", "Co 0.48 1.53 0.55"], "nearest_slab_atoms_ang": ["Mo 0.37 1.97 -2.48", "Mo -1.52 -1.31 -2.48", "Se 0.23 -0.14 2.17", "Se -1.47 -3.13 -0.72", "Se 1.97 2.84 -0.72", "Se 1.76 -2.95 -0.71", "Se 3.44 -0.05 -0.71", "Se -3.08 -0.19 -0.67", "Se -1.38 2.76 -0.67", "Mo 1.77 -1.02 -2.40", "Se 0.15 -0.09 -4.02", "Mo -3.04 1.75 -2.34"]}}, "states_in_HSE06+D3(BJ)": {"flat": {"moment_of_the_cell_muB": 8.0, "highest_filled_and_lowest_empty_level_on_the_mesh_from_the_vacuum_eV": [-4.3, -3.48]}, "heaped": {"moment_of_the_cell_muB": 6.0, "highest_filled_and_lowest_empty_level_on_the_mesh_from_the_vacuum_eV": [-4.38, -3.39]}, "clean slab": {"band_edges_from_the_vacuum_on_a_3x3_mesh_through_Gamma_eV": [-5.72, -3.81]}, "D3's_part_of_heaped_less_flat_which_can_jump_with_coordination_eV": -0.1}, "lone_adatom": {"binding_against_the_free_atom_eV": {"r²SCAN+rVV10": 1.99, "PBEsol": 2.94, "rev-vdW-DF2": 2.33, "HSE06+D3(BJ)": 1.21}, "in_r²SCAN+rVV10": {"each_atom's_nearest_in_the_slab_ang": ["Se 2.20, Se 2.22, Se 2.26"], "heights_over_the_clean_slab's_highest_atom_but_H_ang": [0.99], "largest_move_of_a_slab_atom_but_H_ang": 0.17, "bader_charge_e": 0.39, "atoms'_Hirshfeld_moments_muB": [1.3], "moment_of_the_cell_muB": 1.0, "highest_filled_and_lowest_empty_level_on_the_mesh_from_the_vacuum_eV": [-4.51, -3.89]}}, "free_atom's_unpaired_electrons": {"r²SCAN+rVV10": 3.0, "PBEsol": 3.0, "rev-vdW-DF2": 3.0, "HSE06+D3(BJ)": 3.0}, "bulk_metal_cohesive_energy_eV": {"r²SCAN+rVV10": 4.89, "PBEsol": 5.82, "rev-vdW-DF2": 5.17}, "fcc_Co_over_the_hcp_that_is_the_reference_eV": {"r²SCAN+rVV10": -0.04, "PBEsol": 0.02, "rev-vdW-DF2": 0.02}, "clean_slab_in_r²SCAN+rVV10": {"band_edges_from_the_vacuum_on_a_3x3_mesh_through_Gamma_eV": [-5.58, -4.01]}, "other_runs": "Those of the lone adatom, the clean slab and the other references are in this pair's record of two atoms, and each smaller cluster's in its own.", "notes_on_the_results": {"doubts": ["With 2, 3 and 4 Co a reacted structure lies lower in r²SCAN+rVV10, so the intact ones that the energies use are only metastable.", "The program questioned the state or energy of the heaped cluster in HSE06+D3(BJ) (dispersion_reference_change, unconfirmed_state)."]}, "run_times": ["relaxations with a learned potential, and not DFT, 5 runs (52 atoms): 1 to 19 s each on one shared H100.", "search for a cluster's structures on the learned potential PET-MAD-S v1.6.0 (52 atoms): 296 s on 8 vCPUs (Intel Xeon).", "search for a cluster's structures on the learned potential PET-OMat-S v1.0.0 (52 atoms): 261 s on 8 vCPUs (Intel Xeon).", "r²SCAN+rVV10 points of a first look at a cluster, in the DFT code, 10 runs (52 atoms): 150 to 891 s each on 8 vCPUs (AMD EPYC, AMD EPYC 9755, Intel Xeon).", "r²SCAN+rVV10 points of a first look at a cluster (first steps chosen on PET-OMat-S v1.0.0, corrected to them), in the DFT code, 6 runs (52 atoms): 223 to 1,464 s each on 8 vCPUs (AMD EPYC 9755, Intel Xeon).", "r²SCAN+rVV10 points of a first look at a cluster (first steps chosen on PET-MAD-S v1.6.0, corrected to them), in the DFT code, 6 runs (52 atoms): 153 to 443 s each on 8 vCPUs (AMD EPYC, Intel Xeon).", "r²SCAN+rVV10 points that relax a cluster, in the DFT code, 5 runs (52 atoms): 153 to 1,246 s each on 8 vCPUs (AMD EPYC, AMD EPYC 9755).", "r²SCAN+rVV10 points that relax a cluster (first steps chosen on PET-OMat-S v1.0.0, corrected to them), in the DFT code, 3 runs (52 atoms): 107 to 462 s each on 8 vCPUs (AMD EPYC).", "r²SCAN+rVV10 points that relax a cluster (first steps chosen on PET-MAD-S v1.6.0, corrected to them), in the DFT code (52 atoms): 1,231 s on 8 vCPUs (AMD EPYC).", "r²SCAN+rVV10 points that relax a cluster, with the search for lower states, in the DFT code, 2 runs (52 atoms): 815 to 889 s each on 16 vCPUs (AMD EPYC).", "r²SCAN+rVV10 points that relax a cluster, with the search for lower states (first steps chosen on PET-MAD-S v1.6.0, corrected to them), in the DFT code (52 atoms): 2,095 s on 16 vCPUs (Intel Xeon 6975P-C).", "r²SCAN+rVV10 points that relax a cluster, with the search for lower states (first steps chosen on PET-OMat-S v1.0.0, corrected to them), in the DFT code (52 atoms): 3,826 s on 16 vCPUs (Intel Xeon).", "PBEsol points that relax a cluster, with the search for lower states, in the DFT code (52 atoms): 376 s on 16 vCPUs (AMD EPYC).", "rev-vdW-DF2 points that relax a cluster, with the search for lower states, in the DFT code (52 atoms): 660 s on 16 vCPUs (AMD EPYC).", "HSE06+D3(BJ) single point of a cluster on its slab, with the search for lower states, in the DFT code, 2 runs (52 atoms): 8,248 to 10,197 s each on 32 vCPUs (AMD EPYC 9755).", "r²SCAN+rVV10 single points of a cluster lifted off its slab, with the search for lower states, in the DFT code, 2 runs (4 atoms): 909 to 1,043 s each on 8 vCPUs (AMD EPYC 9755).", "PBEsol points that relax a cluster, with the search for lower states (first steps chosen on PET-MAD-S v1.6.0, corrected to them), in the DFT code (52 atoms): 772 s on 16 vCPUs (AMD EPYC 9755).", "rev-vdW-DF2 points that relax a cluster, with the search for lower states (first steps chosen on PET-MAD-S v1.6.0, corrected to them), in the DFT code (52 atoms): 1,292 s on 16 vCPUs (Intel Xeon)."]}